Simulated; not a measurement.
{"formula": "Cu6TiNbS8", "space_group": "P-4m2", "property": "orbital make-up of the electronic states", "method": {"name": "r²SCAN, with Löwdin's projections of the states", "program": "our DFT code", "known_error": "In our tests on 61 crystals, our DFT code and VASP agreed within 0.05 eV on a centre and 1 point on a share nine times in ten, but another choice of orbitals often changes a share by 10 to 60% of itself, and typically moves a centre by 0.1 eV, or by 0.3 for an early metal's d and 0.7 for a metal's p."}, "notes": ["Our DFT code projects the states on free atoms' orbitals, made orthogonal by Löwdin's method, and our own script averages over energy, so counts and shares are approximate.", "A shell's centre is the mean energy of the middle 80% of its filled states, over all its element's atoms, and its marks are the means around their 10% and 90% points. Its count includes its share of the bonds, so a formally empty shell has one too.", "Energies are from the Fermi level, and states are counted down to −12 eV, or −17 for Ti 3d, Nb 4d and S 3p. A shell may have gaps between its marks, so its centre is a mean and needn't be a level. Weight in a distant band can pull a mark far out, and the centre too.", "Densities of states are of both spins, and are converged to about 5%, except beside narrow peaks and in dips. Those at the Fermi level are averaged over about 0.1 eV, so beside a steep edge they take in its tail.", "The rest of the states lies in shells that aren't named, such as most elements' outer s, or in no orbital, as between the atoms. Most metals' empty p shells aren't projected on, so their neighbours' counts and shares take in part of that weight."], "structure": {"cell": {"a": 7.741, "c": 5.478}, "sites": [["Cu", "1a", 0, 0, 0], ["Cu", "1b", 0.5, 0.5, 0], ["Cu", "4i", 0.2511, 0.2511, 0.5], ["Ti", "1c", 0.5, 0.5, 0.5], ["Nb", "1d", 0, 0, 0.5], ["S", "4j", 0.2433, 0, 0.2575], ["S", "4k", 0.2615, 0.5, 0.2606]], "relaxed_in": "r²SCAN", "starting_structure": "a guess, made by putting other elements into another crystal's structure, and relaxing or resizing it with learned potentials"}, "values": {"filled_shells": {"Cu 3d": {"electrons_per_atom": 9.6, "centre_eV": -2.03, "lower_mark_eV": -3.8, "upper_mark_eV": -0.8}, "Ti 3d": {"electrons_per_atom": 3.0, "centre_eV": -2.42, "lower_mark_eV": null, "upper_mark_eV": -0.5}, "Nb 4d": {"electrons_per_atom": 4.2, "centre_eV": null, "lower_mark_eV": null, "upper_mark_eV": -1.2}, "S 3p": {"electrons_per_atom": 4.7, "centre_eV": -3.22, "lower_mark_eV": -5.0, "upper_mark_eV": -0.6}}, "states_at_the_fermi_level_per_eV_per_atom": 0.62, "mean_states_per_eV_per_atom_in_ranges_from_the_fermi_level": {"−1.5 to 0 eV": 1.12, "−0.3 to 0 eV": 1.27, "0 to 0.3 eV": 0.21, "0 to 1.5 eV": 0.042}, "shares_at_the_fermi_level_percent": {"S 3p": 47, "Cu 3d": 45, "Ti 3d": 3, "Nb 4d": 2, "the rest": 3}, "states_at_the_fermi_level_per_eV_per_atom_of_its_element": {"Cu 3d": 0.75, "Ti 3d": 0.32, "Nb 4d": 0.17, "S 3p": 0.59}}, "ground_state": {"method": "r²SCAN", "program": "our DFT code", "energy_above_hull_meV_per_atom": 13, "magnetic_order": "none"}, "notes_on_the_results": {"notes": ["Part of Nb 4d lies far down, among the s bands, which pull its lower mark down to −9.0 eV, and can pull its centre too, which comes out at −3.57 eV, so neither is given as a value.", "Part of Ti 3d lies far down, among the s bands, which pull its lower mark down to −7.3 eV, so that isn't given as a value.", "Within 1.5 eV of the Fermi level the density of states, per eV and atom and averaged over about 0.1 eV, is highest (1.96) at −1.25 eV. It stays above half of that from −2.28 to −0.93 eV, which reaches beyond those 1.5 eV. Within 1.5 eV of the Fermi level it is lowest (0.000) at +1.15 eV.", "The remaining notes are on the crystal's structure and ground state.", "The ground state's Fermi level lies about 0.2 eV below a gap of about 1.8 eV, with 1 hole between them for every 16 atoms."]}, "run_times": {"this_property": ["Our DFT code, r²SCAN single point with density of states (16 atoms, 175 k-points, 972-point k-mesh for the density of states): 58 s on 16 vCPUs (AMD EPYC)."]}}